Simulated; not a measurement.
{"series": "Sn clusters on bare NiAl(110)", "what_changes": "the number of atoms", "about": "These values are gathered from the members' own records, and the series may have further members that aren't given here. A pair of members is compared in the methods that have both. The methods disagree on it if two put it in opposite orders, each by more than any stated margin, and it's otherwise too close to tell if one is within that margin. Signs are counted likewise. A percentage is null where the mean size is within the margin. Agreement between methods doesn't show that they're right.", "quantities": [{"quantity": "binding of the last atom, against a lone adatom, in eV", "methods_and_checks": ["Slab DFT in our DFT code, on the lowest flat and heaped clusters that a search with learned potentials and DFT found. Each semilocal method relaxed those, and any hybrid's or VASP's values are single points. A positive binding is a gain. One that breaks or much stretches a bond of the slab counts as reacted, and is used only where no other was found, or where most clusters react. A cluster is heaped if an atom sits on top of others, or stands over 1.2 Å above one and clearly further from the slab, so an upright one counts. Any other is called flat, and can be tilted, puckered or even three-dimensional. Either may be a saddle. This method missed our own marks against measurements. In r²SCAN+rVV10, dimers' binding on metals had a median error of 47% (0.09 eV; always guessing the measured median gives 34%), too strong in 6 of 14, with the right sign in 10 of 11 changes over 0.1 eV. Lone atoms' binding, nearly all on metals, had a median error of 26% (0.53 eV; always guessing the measured median gives 15%), too strong in 21 of 26, with the right sign in 48 of 62 changes over 0.1 eV. Whether the flat cluster of six is the lower gave the observed wetting in 50 of 59 pairs, and wrongly said 'wets' in 9 and 'does not wet' in 0, while guessing that metals alone are wetted gets 50. No nitride, silica or passivated face was among these. The search can miss a form's lowest cluster, and the slab, its mesh or a sheet's cell can be too small. A search of twice the effort from another seed, on 25 random pairs whose surface mostly stays intact, ended over 0.1 eV lower for 8 of 129 structures and as much higher for 1 (by at most 1.2 eV, or 11% of that one's binding against free atoms). It found 6 forms that the first hadn't, and missed 3. With a denser mesh (and a metal one layer thicker) or a wider sheet, the binding per atom of 12 clusters of four against free atoms moved by at most 0.09 eV (2%). Heaped less flat moved by at most 0.11 eV (10% of its mean size), but for one case whose new search missed the lowest heap, by 2.0 eV."], "members": [{"member": "2 atoms", "r²SCAN+rVV10": 0.23, "RPBE": 0.21}, {"member": "3 atoms", "r²SCAN+rVV10": 0.25, "RPBE": 0.19}, {"member": "4 atoms", "r²SCAN+rVV10": 0.4, "RPBE": 0.33}], "agreement": {"margin": 0.05, "RPBE against r²SCAN+rVV10": {"on_each_member's_sign": {"agree": 3, "disagree": 0}, "on_each_pair's_order": {"agree": 2, "disagree": 0, "too_close_to_tell": 1}, "mean_difference": -0.05, "mean_absolute_difference_as_percent_of_the_mean_size": 17.0, "mean_absolute_difference_in_changes_between_members_as_percent_of_their_mean_size": 29.4}}}, {"quantity": "heaped less flat, for the whole cluster (positive if flat is lower), in eV", "methods_and_checks": ["Slab DFT in our DFT code, on the lowest flat and heaped clusters that a search with learned potentials and DFT found. Each semilocal method relaxed those, and any hybrid's or VASP's values are single points. A positive binding is a gain. One that breaks or much stretches a bond of the slab counts as reacted, and is used only where no other was found, or where most clusters react. A cluster is heaped if an atom sits on top of others, or stands over 1.2 Å above one and clearly further from the slab, so an upright one counts. Any other is called flat, and can be tilted, puckered or even three-dimensional. Either may be a saddle. This method missed our own marks against measurements. In r²SCAN+rVV10, dimers' binding on metals had a median error of 47% (0.09 eV; always guessing the measured median gives 34%), too strong in 6 of 14, with the right sign in 10 of 11 changes over 0.1 eV. Lone atoms' binding, nearly all on metals, had a median error of 26% (0.53 eV; always guessing the measured median gives 15%), too strong in 21 of 26, with the right sign in 48 of 62 changes over 0.1 eV. Whether the flat cluster of six is the lower gave the observed wetting in 50 of 59 pairs, and wrongly said 'wets' in 9 and 'does not wet' in 0, while guessing that metals alone are wetted gets 50. No nitride, silica or passivated face was among these. The search can miss a form's lowest cluster, and the slab, its mesh or a sheet's cell can be too small. A search of twice the effort from another seed, on 25 random pairs whose surface mostly stays intact, ended over 0.1 eV lower for 8 of 129 structures and as much higher for 1 (by at most 1.2 eV, or 11% of that one's binding against free atoms). It found 6 forms that the first hadn't, and missed 3. With a denser mesh (and a metal one layer thicker) or a wider sheet, the binding per atom of 12 clusters of four against free atoms moved by at most 0.09 eV (2%). Heaped less flat moved by at most 0.11 eV (10% of its mean size), but for one case whose new search missed the lowest heap, by 2.0 eV."], "members": [{"member": "3 atoms", "r²SCAN+rVV10": 1.44, "RPBE": 1.23}, {"member": "4 atoms", "r²SCAN+rVV10": 1.18, "RPBE": 1.01}], "agreement": {"margin": 0.05, "RPBE against r²SCAN+rVV10": {"on_each_member's_sign": {"agree": 2, "disagree": 0}, "on_each_pair's_order": {"agree": 1, "disagree": 0}, "mean_difference": -0.19, "mean_absolute_difference_as_percent_of_the_mean_size": 14.5, "mean_absolute_difference_in_changes_between_members_as_percent_of_their_mean_size": 15.4}}}]}